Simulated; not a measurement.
{"formula": "MoO3", "space_group": "Cmcm", "property": "orbital make-up of the electronic states", "method": {"name": "r²SCAN, with Löwdin's projections of the states", "program": "our DFT code", "known_error": "In our tests on 61 crystals, our DFT code and VASP agreed within 0.05 eV on a centre and 1 point on a share nine times in ten, but another choice of orbitals often changes a share by 10 to 60% of itself, and typically moves a centre by 0.1 eV, or by 0.3 for an early metal's d and 0.7 for a metal's p."}, "notes": ["Our DFT code projects the states on free atoms' orbitals, made orthogonal by Löwdin's method, and our own script averages over energy, so counts and shares are approximate.", "A shell's centre is the mean energy of the middle 80% of its filled states, over all its element's atoms, and its marks are the means around their 10% and 90% points. Its count includes its share of the bonds, so a formally empty shell has one too.", "What a shell has below the lowest energy that is counted, as in the 2s bands of N, O and F, is left out, so its count can be short.", "Energies are from the valence-band top, and states are counted down to −12 eV. A shell may have gaps between its marks, so its centre is a mean and needn't be a level. Weight in a distant band can pull a mark far out, and the centre too.", "The shares of the highest filled and the lowest empty state are means over any states that are degenerate with them. Those within 0.3 eV can differ, since a flatter band nearby can outweigh that state.", "The rest of the states lies in shells that aren't named, such as most elements' outer s, or in no orbital, as between the atoms. Most metals' empty p shells aren't projected on, so their neighbours' counts and shares take in part of that weight.", "The remaining notes are on the crystal's structure and ground state.", "A crystal with this formula and space group has been made, but this one began from another, predicted structure, and needn't have the same arrangement of atoms.", "The gap in r²SCAN is typically 20 to 30% too narrow, by our tests."], "caution": "The crystal's structure or ground state is in some doubt; see the notes after the results.", "structure": {"cell": {"a": 5.577, "b": 5.627, "c": 7.285}, "sites": [["Mo", "4c", 0, 0.0843, 0.25], ["O", "4a", 0, 0, 0], ["O", "8g", 0.2414, 0.2761, 0.25]], "relaxed_in": "r²SCAN", "starting_structure": "a guess, made by putting other elements into another crystal's structure, and relaxing or resizing it with learned potentials"}, "values": {"filled_shells": {"Mo 4d": {"electrons_per_atom": 3.3, "centre_eV": -4.37, "lower_mark_eV": -6.0, "upper_mark_eV": -2.7}, "O 2p": {"electrons_per_atom": 4.7, "centre_eV": -2.69, "lower_mark_eV": -5.4, "upper_mark_eV": -0.7}}, "shares_within_0.3_eV_of_the_valence_band_top_percent": {"O 2p": 99, "the rest": 1}, "shares_within_0.3_eV_of_the_conduction_band_bottom_percent": {"Mo 4d": 73, "O 2p": 23, "the rest": 4}, "shares_of_the_highest_filled_state_percent": {"O 2p": 99, "the rest": 1}, "shares_of_the_lowest_empty_state_percent": {"Mo 4d": 80, "O 2p": 15, "the rest": 5}}, "ground_state": {"method": "r²SCAN", "program": "our DFT code", "energy_above_hull_meV_per_atom": 5, "magnetic_order": "none"}, "notes_on_the_results": {"notes": ["The remaining notes are on the crystal's structure and ground state.", "The crystal lies 5 meV per atom above another structure of this formula, one built by analogy with a form of WO₃, in space group P-1."]}, "run_times": {"this_property": ["Our DFT code, r²SCAN single point with density of states (8 atoms, 196 k-points, 1,568-point k-mesh for the density of states): 9 s on 16 vCPUs (AMD EPYC)."]}}